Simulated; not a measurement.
{"material": "I4/mmm Sr₂ZnN₂(001) on P6₃/mmc MoS₂(0001)", "family": "junctions of semiconductors and insulators", "design": {"substrate": "MoS2", "film": "Sr2ZnN2", "fit": 1}, "method": "One abrupt interface between two stoichiometric slabs in vacuum, at 0 K, with the film strained to the substrate. Indices are on the axes of each space group's standard setting. Each crystal was relaxed beforehand in r²SCAN+rVV10 in VASP. The learned potential PET-MAD ranked its faces and endings, and with D3 chose the arrangement, and but for magnetic metals and some other magnets set the film's thinning and inner displacements and each slab's far face, which DFT holds as they are. r²SCAN+rVV10 in our DFT code (PAW, 480 eV, dipole correction) relaxed up to 6 Å on each side of the interface, and the same atoms of each slab alone, for up to three pairs of endings. The values are those of the pair with the highest work of separation less the cost of its two cuts, which is the potential's less what the bare slabs gain in DFT. Band edges are those of the unstrained bulk crystals in HSE06, plus any spin–orbit shift from r²SCAN in VASP, lined up by the atoms' potentials in each slab's middle, and followed to the interface along any field there.", "check_against_measurements": {"summary": "The valence offsets were compared with published measurements on 103 pairs, whatever face was measured, and the conduction offsets on 40, many of them derived from measured gaps. They were 0.91 and 0.93 eV off (root mean square). Half of the valence offsets were within 0.38 eV, but 19 missed by over 1 eV, and the worst by 3.9 eV. Sorted afterwards, those with a face that is said to be made neutral by a partly filled plane, or with a warning of a field, did no better than predicting no change, and those with a gap of over 6 eV were about 1.2 eV off. The work and the dipole are unchecked. About a fifth of the library was added after this comparison: most of its magnets, ordered alloys and semimetals, every crystal of over 24 atoms, and those with Pr, Nd or a noble gas.", "properties": {"valence offset": {"bar": "missed, with a mean error in a change of 0.92 eV, against a bar of 0.35 and 1.76 for predicting no change", "least_change_taken_as_resolved": "0.95 eV"}, "conduction offset": {"bar": "missed, with a mean error in a change of 0.70 eV, against a bar of 0.35 and 1.42 for predicting no change", "least_change_taken_as_resolved": "0.95 eV"}}}, "known_limit": "Our DFT code often warns that a k-mesh, which is shifted off Γ, lacks the crystal's symmetry. For 107 bulk crystals with that warning, the HSE06 gaps were within 0.1 eV of VASP's. Its effect on the slabs is untested.", "warnings": ["Nothing tests how far the two crystals would react in time, or whether this interface could be grown. Other faces, endings or oxygen contents can give very different values."], "caution": "Some of these results are doubtful; see the notes after them.", "substrate": {"formula": "MoS2", "space_group": "P6_3/mmc", "lattice_lengths_A": [3.175, 3.175, 12.402], "face": "(0001)", "cells_in_the_ending": 1, "outer_planes_before_relaxing": "S, Mo at 1.6 Å", "on_the_relaxed_bare_face": "each element's outermost atom lies at a depth of 0.0 Å for S and 1.6 Å for Mo", "hse06_gap_eV": 1.45, "r2scan_rvv10_gap_without_spin_orbit_coupling_eV": 1.01, "spin_orbit_coupling_included": true, "bare_ionisation_energy_eV": 5.73, "bare_electron_affinity_eV": 4.29}, "film": {"formula": "Sr2ZnN2", "space_group": "I4/mmm", "lattice_lengths_A": [3.841, 3.841, 12.784], "face": "(001)", "cells_in_the_ending": 1, "outer_planes_before_relaxing": "SrN, Zn at 2.0 Å", "on_the_relaxed_bare_face": "each element's outermost atom lies at a depth of 0.0 Å for Sr, 0.2 Å for N and 2.1 Å for Zn", "note": "The lattice lengths are the unstrained crystal's, and the bare levels the strained film's.", "hse06_gap_eV": 1.62, "r2scan_rvv10_gap_without_spin_orbit_coupling_eV": 1.08, "spin_orbit_coupling_included": true, "bare_ionisation_energy_eV": 2.13, "bare_electron_affinity_eV": 0.51}, "fit": "3 cells of Sr₂ZnN₂(001) on 5 of MoS₂(0001), with [1-10] along [1-100], in 43.6 Å² and 120 atoms; the film is strained by +1.2% and −2.6% in the plane and +0.6% along its normal", "values": {"valence_offset_eV": 0.69, "conduction_offset_eV": 0.87, "work_of_separation_J_per_m2": 0.73, "shortest_distance_across_A": 3.18, "interface_dipole_eV": -2.91, "alignment": "staggered (type II), with the lower conduction edge in MoS₂ and the higher valence edge in Sr₂ZnN₂"}, "standard_errors": {"valence_offset_eV": 0.2, "conduction_offset_eV": 0.2, "interface_dipole_eV": 0.2}, "definitions": {"valence_offset_eV": "The film's valence edge less the substrate's.", "conduction_offset_eV": "The film's conduction edge less the substrate's.", "work_of_separation_J_per_m2": "The energy to part the interface into two relaxed slabs, with the film still strained.", "shortest_distance_across_A": "The shortest distance between an atom of the substrate and one of the film.", "interface_dipole_eV": "How far joining raises the film's levels against the substrate's, from where a common vacuum level puts them.", "standard_errors": "Rough allowances for tied endings, a field in a slab, charge in r²SCAN's bands or a semimetal's gap on the k-mesh. They aren't statistical, and leave out the method's own error."}, "search": ["the learned potential PET-MAD, with D3's dispersion, relaxed 32 placings, and has a work of separation of 0.90 J/m² for this one", "MoS₂ ends, before relaxing and in one cell of its face, in S, Mo at 1.6 Å", "Sr₂ZnN₂ ends, before relaxing and in one cell of its face, in SrN, Zn at 2.0 Å"], "other_endings": [], "bonding": "shortest distance across 3.18 Å (Sr–S, the film's atom first); contacts within 1.17 times their covalent radii and 0.7 Å of both atoms' shortest: Sr–S 13.7 per nm² at 3.18–3.45 Å", "structure": {"cell_A": [[0.0, 5.499, 0.0], [-7.937, -2.749, 0.0], [0.0, 0.0, 61.44]], "symbols": "S Mo S S Mo S S Mo S S Mo S S Mo S S Mo S S Mo S S Mo S S Mo S S Mo S S Mo S S Mo S S Mo S S Mo S S Mo S S Mo S S Mo S S Mo S S Mo S S Mo S Sr N Zn N Sr Sr N Zn N Sr Sr N Zn N Sr Sr N Zn N Sr Sr N Zn N Sr Sr N Zn N Sr Sr N Zn N Sr Sr N Zn N Sr Sr N Zn N Sr Sr N Zn N Sr Sr N Zn N Sr Sr N Zn N Sr", "substrate_atoms": 60, "positions_from_the_learned_potential_A": [[-4.76, 0.92, 6.69], [-6.35, 1.83, 8.24], [-4.76, 0.92, 9.8], [-6.35, 1.83, 12.85], [-4.76, 0.92, 14.4], [-6.35, 1.83, 15.96], [-4.76, 0.92, 19.05], [-6.35, 1.83, 20.61], [-4.76, 0.92, 22.16], [-6.35, 1.82, 25.15], [-4.76, 0.91, 26.71], [-6.35, 1.82, 28.26], [-1.59, 0.92, 6.69], [-3.18, 1.83, 8.24], [-1.59, 0.92, 9.8], [-3.17, 1.83, 12.85], [-1.59, 0.92, 14.4], [-3.17, 1.83, 15.96], [-1.59, 0.92, 19.05], [-3.17, 1.83, 20.61], [-1.59, 0.92, 22.16], [-3.17, 1.82, 25.14], [-1.58, 0.91, 26.71], [-3.16, 1.82, 28.26], [-3.18, 3.67, 6.69], [-4.76, -0.92, 8.24], [-3.18, 3.67, 9.8], [-4.76, -0.92, 12.85], [-3.17, 3.67, 14.4], [-4.76, -0.92, 15.96], [-3.17, 3.67, 19.05], [-4.76, -0.92, 20.61], [-3.17, 3.67, 22.16], [-4.76, -0.92, 25.15], [-3.17, 3.65, 26.71], [-4.76, -0.93, 28.25], [-6.35, -1.83, 6.69], [-0.0, 1.83, 8.24], [-6.35, -1.83, 9.8], [-0.0, 1.83, 12.85], [-6.35, -1.83, 14.4], [-0.0, 1.83, 15.96], [-6.35, -1.83, 19.05], [-0.0, 1.83, 20.61], [-6.35, -1.83, 22.16], [-7.93, -0.93, 25.14], [-6.35, -1.84, 26.71], [-0.0, 1.82, 28.26], [-0.0, 3.67, 6.69], [-1.59, 4.58, 8.24], [-0.0, 3.67, 9.8], [-1.59, 4.58, 12.85], [-0.0, 3.67, 14.4], [-1.59, 4.58, 15.96], [-0.0, 3.67, 19.05], [-1.59, 4.58, 20.61], [-0.0, 3.67, 22.16], [-1.58, 4.57, 25.15], [-7.93, 0.9, 26.71], [-1.58, 4.57, 28.25], [-7.05, 0.39, 54.75], [-7.05, -2.36, 54.45], [-7.05, -2.36, 52.63], [-7.06, -2.37, 50.8], [-7.06, 0.38, 50.62], [-7.05, -2.36, 48.26], [-7.05, 0.39, 48.06], [-7.06, 0.38, 46.23], [-7.05, 0.38, 44.4], [-7.05, -2.37, 44.19], [-7.05, 0.39, 41.84], [-7.05, -2.36, 41.63], [-7.06, -2.37, 39.8], [-7.05, -2.37, 37.97], [-7.05, 0.38, 37.76], [-7.05, -2.36, 35.39], [-7.06, 0.38, 35.26], [-7.05, 0.39, 33.44], [-7.05, 0.41, 31.65], [-7.05, -2.33, 31.15], [-4.4, 3.14, 54.75], [-4.41, 0.39, 54.45], [-4.41, 0.39, 52.63], [-4.41, 0.38, 50.8], [-4.41, 3.13, 50.62], [-4.41, 0.39, 48.26], [-4.41, 3.13, 48.06], [-4.41, 3.13, 46.23], [-4.41, 3.13, 44.4], [-4.41, 0.38, 44.19], [-4.41, 3.13, 41.84], [-4.41, 0.39, 41.63], [-4.41, 0.38, 39.8], [-4.41, 0.38, 37.97], [-4.41, 3.13, 37.76], [-4.41, 0.38, 35.39], [-4.41, 3.13, 35.26], [-4.41, 3.14, 33.44], [-4.41, 3.16, 31.65], [-4.4, 0.43, 31.15], [-1.76, 0.39, 54.75], [-1.76, 3.14, 54.45], [-1.76, 3.14, 52.63], [-1.77, 3.13, 50.8], [-1.77, 0.38, 50.62], [-1.76, 3.13, 48.26], [-1.76, 0.39, 48.06], [-1.76, 0.38, 46.23], [-1.76, 0.38, 44.4], [-1.76, 3.13, 44.19], [-1.76, 0.39, 41.84], [-1.76, 3.13, 41.63], [-1.76, 3.13, 39.8], [-1.76, 3.13, 37.97], [-1.76, 0.38, 37.76], [-1.76, 3.14, 35.38], [-1.76, 0.38, 35.27], [-1.76, 0.4, 33.44], [-1.76, 0.43, 31.65], [-1.75, 3.14, 31.14]], "relaxed_positions_A": [[-4.76, 0.92, 6.69], [-6.35, 1.83, 8.24], [-4.76, 0.92, 9.8], [-6.35, 1.83, 12.85], [-4.76, 0.92, 14.4], [-6.35, 1.83, 15.96], [-4.76, 0.92, 19.05], [-6.35, 1.83, 20.61], [-4.76, 0.92, 22.16], [-6.34, 1.82, 25.22], [-4.76, 0.9, 26.77], [-6.35, 1.81, 28.32], [-1.59, 0.92, 6.69], [-3.18, 1.83, 8.24], [-1.59, 0.92, 9.8], [-3.17, 1.83, 12.85], [-1.59, 0.92, 14.4], [-3.17, 1.83, 15.96], [-1.59, 0.92, 19.05], [-3.17, 1.83, 20.61], [-1.59, 0.92, 22.16], [-3.17, 1.82, 25.21], [-1.58, 0.9, 26.77], [-3.16, 1.81, 28.33], [-3.18, 3.67, 6.69], [-4.76, -0.92, 8.24], [-3.18, 3.67, 9.8], [-4.76, -0.92, 12.85], [-3.17, 3.67, 14.4], [-4.76, -0.92, 15.96], [-3.17, 3.67, 19.05], [-4.76, -0.92, 20.61], [-3.17, 3.67, 22.16], [-4.76, -0.93, 25.22], [-3.17, 3.65, 26.77], [-4.76, -0.94, 28.32], [-6.35, -1.83, 6.69], [-0.0, 1.83, 8.24], [-6.35, -1.83, 9.8], [0.0, 1.83, 12.85], [-6.35, -1.83, 14.4], [0.0, 1.83, 15.96], [-6.35, -1.83, 19.05], [0.0, 1.83, 20.61], [-6.35, -1.83, 22.16], [-7.93, -0.94, 25.21], [-6.35, -1.85, 26.77], [-0.01, 1.82, 28.33], [-0.0, 3.67, 6.69], [-1.59, 4.58, 8.24], [-0.0, 3.67, 9.8], [-1.59, 4.58, 12.85], [0.0, 3.67, 14.4], [-1.59, 4.58, 15.96], [0.0, 3.67, 19.05], [-1.59, 4.58, 20.61], [0.0, 3.67, 22.16], [-1.58, 4.56, 25.21], [-7.93, 0.9, 26.77], [-1.58, 4.57, 28.32], [-7.05, 0.4, 54.75], [-7.05, -2.35, 54.44], [-7.05, -2.35, 52.62], [-7.05, -2.35, 50.8], [-7.06, 0.4, 50.61], [-7.05, -2.35, 48.26], [-7.05, 0.4, 48.05], [-7.05, 0.4, 46.23], [-7.05, 0.4, 44.4], [-7.05, -2.35, 44.19], [-7.05, 0.4, 41.83], [-7.05, -2.35, 41.63], [-7.05, -2.35, 39.8], [-7.05, -2.35, 37.97], [-7.05, 0.4, 37.76], [-7.05, -2.35, 35.39], [-7.05, 0.4, 35.24], [-7.05, 0.41, 33.41], [-7.05, 0.43, 31.61], [-7.05, -2.32, 31.17], [-4.4, 3.15, 54.75], [-4.4, 0.4, 54.44], [-4.41, 0.4, 52.62], [-4.41, 0.4, 50.8], [-4.41, 3.15, 50.61], [-4.41, 0.4, 48.26], [-4.41, 3.15, 48.05], [-4.41, 3.15, 46.23], [-4.41, 3.15, 44.4], [-4.41, 0.4, 44.19], [-4.41, 3.15, 41.83], [-4.41, 0.4, 41.63], [-4.41, 0.4, 39.8], [-4.41, 0.4, 37.97], [-4.41, 3.15, 37.76], [-4.41, 0.4, 35.39], [-4.41, 3.15, 35.23], [-4.4, 3.16, 33.41], [-4.4, 3.18, 31.61], [-4.41, 0.44, 31.17], [-1.76, 0.4, 54.75], [-1.76, 3.15, 54.44], [-1.76, 3.15, 52.62], [-1.76, 3.15, 50.8], [-1.76, 0.4, 50.61], [-1.76, 3.15, 48.26], [-1.76, 0.4, 48.05], [-1.76, 0.4, 46.23], [-1.76, 0.4, 44.4], [-1.76, 3.15, 44.19], [-1.76, 0.4, 41.83], [-1.76, 3.15, 41.63], [-1.76, 3.15, 39.8], [-1.76, 3.15, 37.97], [-1.76, 0.4, 37.76], [-1.76, 3.15, 35.4], [-1.76, 0.4, 35.24], [-1.76, 0.41, 33.41], [-1.76, 0.43, 31.61], [-1.76, 3.16, 31.18]], "largest_force_eV_per_A": 0.031}, "notes_on_the_results": {"warnings": ["Alone, the slab of Sr₂ZnN₂ has states deep in its gap, as a face that isn't fully reconstructed does. Its bare levels, the dipole and the work may therefore be far from a real surface's, and so may the line-up where the crystals hardly bond.", "In r²SCAN's narrower gaps the two crystals' bands overlap, so charge that passes between them may make the offsets too small."]}, "run_times": ["structure search with the learned potential PET-MAD and D3 (120 atoms): 96 s on 16 vCPUs (AMD EPYC).", "r²SCAN+rVV10 potentials and edges of a bulk crystal in our DFT code, 2 runs (5 to 6 atoms): 4 to 5 s each on 16 vCPUs (AMD EPYC, Intel Xeon).", "HSE06 band edges of a bulk crystal in our DFT code, 2 runs (5 to 6 atoms): 6 s each on 16 vCPUs (AMD EPYC).", "r²SCAN+rVV10 relaxation of a slab in our DFT code, 3 runs (60 to 120 atoms): 21 to 287 s each on 16 vCPUs (AMD EPYC).", "r²SCAN+rVV10 single point of a slab in our DFT code, 3 runs (60 to 120 atoms): 27 to 327 s each on 16 vCPUs (AMD EPYC, Intel Xeon)."]}